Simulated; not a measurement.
{"formula": "Sr2AlS8O28", "space_group": "P2_1/c", "property": "orbital make-up of the electronic states", "method": {"name": "r²SCAN, with Löwdin's projections of the states", "program": "our DFT code", "known_error": "In our tests on 61 crystals, our DFT code and VASP agreed within 0.05 eV on a centre and 1 point on a share nine times in ten, but another choice of orbitals often changes a share by 10 to 60% of itself, and typically moves a centre by 0.1 eV, or by 0.3 for an early metal's d and 0.7 for a metal's p."}, "notes": ["Our DFT code projects the states on free atoms' orbitals, made orthogonal by Löwdin's method, and our own script averages over energy, so counts and shares are approximate.", "A shell's centre is the mean energy of the middle 80% of its filled states, over all its element's atoms, and its marks are the means around their 10% and 90% points. Its count includes its share of the bonds, so a formally empty shell has one too.", "Energies are from the Fermi level, and states are counted down to −12 eV. A shell may have gaps between its marks, so its centre is a mean and needn't be a level. Weight in a distant band can pull a mark far out, and the centre too.", "Densities of states are of both spins, and are converged to about 5%, except beside narrow peaks and in dips. Those at the Fermi level are averaged over about 0.1 eV, so beside a steep edge they take in its tail.", "The rest of the states lies in shells that aren't named, such as most elements' outer s, or in no orbital, as between the atoms. Most metals' empty p shells aren't projected on, so their neighbours' counts and shares take in part of that weight.", "The empty d shell of Sr is projected on for the shares, and not for the counts.", "The d shell of Sr is wide enough to take in part of the neighbours' states, so its weight at the Fermi level can be too high.", "The remaining notes are on the crystal's structure and ground state.", "Without a U, r²SCAN can turn an insulating oxide or halide with moments into a metal.", "r²SCAN can give a metal moments that are too large, or that the real one lacks, and can choose the wrong order."], "caution": "Some of these results are doubtful; see the notes after them.", "values": {"filled_shells": {"Al 3p": {"electrons_per_atom": 0.8, "centre_eV": -6.99, "lower_mark_eV": -9.2, "upper_mark_eV": -2.9}, "S 3p": {"electrons_per_atom": 1.3, "centre_eV": -6.41, "lower_mark_eV": -10.8, "upper_mark_eV": -3.1}, "O 2p": {"electrons_per_atom": 4.8, "centre_eV": -2.98, "lower_mark_eV": -7.1, "upper_mark_eV": -0.6}}, "states_at_the_fermi_level_per_eV_per_atom": 0.22, "mean_states_per_eV_per_atom_in_ranges_from_the_fermi_level": {"−1.5 to 0 eV": 0.71, "−0.3 to 0 eV": 0.51, "0 to 0.3 eV": 0.085, "0 to 1.5 eV": 0.017}, "shares_at_the_fermi_level_percent": {"O 2p": 99, "the rest": 1}, "states_at_the_fermi_level_per_eV_per_atom_of_its_element": {"Sr 4d": 0.007, "Al 3p": 0.0, "S 3p": 0.001, "O 2p": 0.3}}, "structure": {"cell": {"a": 7.003, "b": 13.277, "c": 13.266, "beta": 114.36}, "sites": [["Sr", "4e", 0.3596, 0.1442, 0.6644], ["Al", "2a", 0, 0, 0], ["S", "4e", 0.1168, 0.7186, 0.5862], ["S", "4e", 0.1888, 0.5237, 0.8992], ["S", "4e", 0.2725, 0.08, 0.2325], ["S", "4e", 0.2861, 0.148, 0.9427], ["O", "4e", 0.0299, 0.6982, 0.0124], ["O", "4e", 0.0324, 0.0447, 0.6574], ["O", "4e", 0.0525, 0.1894, 0.8624], ["O", "4e", 0.0944, 0.0213, 0.1531], ["O", "4e", 0.1307, 0.6266, 0.5265], ["O", "4e", 0.2268, 0.0799, 0.3426], ["O", "4e", 0.2444, 0.0589, 0.9977], ["O", "4e", 0.2585, 0.1851, 0.2067], ["O", "4e", 0.2537, 0.0082, 0.5123], ["O", "4e", 0.3201, 0.6001, 0.8828], ["O", "4e", 0.3031, 0.7362, 0.6841], ["O", "4e", 0.3703, 0.1223, 0.8647], ["O", "4e", 0.391, 0.2263, 0.0204], ["O", "4e", 0.4698, 0.0314, 0.2584]], "relaxed_in": "r²SCAN", "starting_structure": "a guess, made by putting other elements into another crystal's structure, and relaxing or resizing it with learned potentials"}, "ground_state": {"method": "r²SCAN", "program": "our DFT code", "energy_above_hull_meV_per_atom": 12, "magnetic_order": "ferromagnetic", "kind_of_order_is_decided_in_this_method": false}, "notes_on_the_results": {"notes": ["What a shell has below the lowest energy that is counted, as in the 2s bands of N, O and F, is left out, so its count can be short. That limit may run through a band here, so the marks and centres of S 3p may depend on it.", "Within 1.5 eV of the Fermi level the density of states, per eV and atom and averaged over about 0.1 eV, is highest (1.22) at −1.35 eV. It stays above half of that from −1.63 to −1.12 eV, which reaches beyond those 1.5 eV. Within 1.5 eV of the Fermi level it is lowest (0.000) at the upper end of that range.", "The remaining notes are on the crystal's structure and ground state.", "The magnetic order is undecided, since a rougher run with opposed spins, which are slight within the atomic spheres, ended near or below parallel spins and wasn't followed up.", "The ground state's Fermi level lies about 0.1 eV below a gap of about 6.4 eV, with 2 holes between them for every 78 atoms. A functional without exact exchange, or a high symmetry, can spread out a carrier that the real crystal traps."]}, "run_times": {"this_property": ["Our DFT code, r²SCAN single point with density of states, 2 runs (78 atoms, 45 k-points, 300-point k-mesh for the density of states, spin-polarised): 13 to 14 min each on 16 vCPUs (AMD EPYC).", "Of these, the runs added for the analysis of the shells (methods run: r²SCAN) used 3.5 vCPU-hours.", "Of these, the runs added for the analysis of the Fermi level (methods run: r²SCAN) used 3.8 vCPU-hours.", "A calculation may also rest on runs that weren't added for it."]}}